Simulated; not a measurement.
{"series": "Wet etching by NH₂O⁻, with 3 further water molecules: MH–H with two M′H₃ groups", "what_changes": "the elements M and M′", "about": "These values are gathered from the members' own records, and the series may have further members that aren't given here. A pair of members is compared in the methods that have both. The methods disagree on it if two put it in opposite orders, each by more than any stated margin, and it's otherwise too close to tell if one is within that margin. Signs are counted likewise. A percentage is null where the mean size is within the margin. Agreement between methods doesn't show that they're right.", "quantities": [{"quantity": "the free-energy barrier at 25 °C, in kJ/mol, as the largest rise from the separate reactants, their complex or an intermediate", "methods_and_checks": ["Each cluster is a free molecule, whose name gives the bond that breaks after a dash, or as atoms 1 and 2 of its SMILES, and one step's rate isn't a film's etch rate. The functionals' values are def2-TZVPD single points by PySCF 2.15.1, in SMD water unless another continuum is named, on B3LYP-D4's structures, which a learned potential proposed, and with B3LYP-D4's vibrations. Any CCSD(T) is Psi4 1.11's DLPNO, with MP2's correction to the basis limit and ωB97M-V's solvation. The separate reactants are the cluster alone, and the etchant with its waters, each at 1 mol/L but for water, which is pure. Every method's barrier is along the path whose top is the lowest found by ωB97M-V, though it may start from a minimum beside that path, and every method's highest free energy is on that same path, which needn't be the lowest by the other methods. These calculations missed their check against measurements. ωB97M-V's barriers are 13 kJ/mol (17%) off on average for molecules in water, and order 49 of 53 clearly different pairs rightly, but its differences are about as far off as the measured ones are large. Against films' etch rates it's 27 kJ/mol (30%) off for Si, Ge and their compounds, and 44 (54%) too low for metals' oxides. It orders only 24 of 35 clear pairs of films rightly, and wrongly makes nitride faster than silica in dilute HF, and Ge slower than Si in H₂O₂."], "members": [{"member": "SiH(SiH₃)₂–H", "note": "Associative.", "ωB97M-V": 79.0, "PBE0-D3(BJ)": 76.6, "r²SCAN-D4": 68.4, "LC-ωPBE-D3(BJ)": 83.3, "CCSD(T)": 91.6, "ωB97M-V in C-PCM": 78.0}, {"member": "SiH(GeH₃)₂–H", "note": "Associative.", "ωB97M-V": 83.0, "PBE0-D3(BJ)": 80.0, "r²SCAN-D4": 71.2, "LC-ωPBE-D3(BJ)": 86.9, "ωB97M-V in C-PCM": 78.0}, {"member": "GeH(SiH₃)₂–H", "note": "Direct.", "ωB97M-V": 130.5, "PBE0-D3(BJ)": 130.3, "r²SCAN-D4": 119.2, "LC-ωPBE-D3(BJ)": 137.6, "ωB97M-V in C-PCM": 129.2}, {"member": "GeH(GeH₃)₂–H", "note": "Associative.", "ωB97M-V": 129.3, "PBE0-D3(BJ)": 123.7, "r²SCAN-D4": 114.4, "LC-ωPBE-D3(BJ)": 133.6, "ωB97M-V in C-PCM": 125.3}], "agreement": {"margin": 4.0, "all methods": {"on_each_member's_sign": {"agree": 4, "disagree": 0}, "on_each_pair's_order": {"agree": 4, "disagree": 0, "too_close_to_tell": 2}}, "PBE0-D3(BJ) against ωB97M-V": {"on_each_member's_sign": {"agree": 4, "disagree": 0}, "on_each_pair's_order": {"agree": 4, "disagree": 0, "too_close_to_tell": 2}, "mean_difference": -2.8, "mean_absolute_difference_as_percent_of_the_mean_size": 2.7, "mean_absolute_difference_in_changes_between_members_as_percent_of_their_mean_size": 8.4}, "r²SCAN-D4 against ωB97M-V": {"on_each_member's_sign": {"agree": 4, "disagree": 0}, "on_each_pair's_order": {"agree": 4, "disagree": 0, "too_close_to_tell": 2}, "mean_difference": -12.1, "mean_absolute_difference_as_percent_of_the_mean_size": 11.5, "mean_absolute_difference_in_changes_between_members_as_percent_of_their_mean_size": 6.7}, "LC-ωPBE-D3(BJ) against ωB97M-V": {"on_each_member's_sign": {"agree": 4, "disagree": 0}, "on_each_pair's_order": {"agree": 4, "disagree": 0, "too_close_to_tell": 2}, "mean_difference": 4.9, "mean_absolute_difference_as_percent_of_the_mean_size": 4.6, "mean_absolute_difference_in_changes_between_members_as_percent_of_their_mean_size": 4.8}, "ωB97M-V in C-PCM against ωB97M-V": {"on_each_member's_sign": {"agree": 4, "disagree": 0}, "on_each_pair's_order": {"agree": 4, "disagree": 0, "too_close_to_tell": 2}, "mean_difference": -2.83, "mean_absolute_difference_as_percent_of_the_mean_size": 2.7, "mean_absolute_difference_in_changes_between_members_as_percent_of_their_mean_size": 7.3}}}, {"quantity": "the path's highest free energy above the separate reactants at 25 °C, in kJ/mol", "methods_and_checks": ["Each cluster is a free molecule, whose name gives the bond that breaks after a dash, or as atoms 1 and 2 of its SMILES, and one step's rate isn't a film's etch rate. The functionals' values are def2-TZVPD single points by PySCF 2.15.1, in SMD water unless another continuum is named, on B3LYP-D4's structures, which a learned potential proposed, and with B3LYP-D4's vibrations. Any CCSD(T) is Psi4 1.11's DLPNO, with MP2's correction to the basis limit and ωB97M-V's solvation. The separate reactants are the cluster alone, and the etchant with its waters, each at 1 mol/L but for water, which is pure. Every method's barrier is along the path whose top is the lowest found by ωB97M-V, though it may start from a minimum beside that path, and every method's highest free energy is on that same path, which needn't be the lowest by the other methods. These calculations missed their check against measurements. ωB97M-V's barriers are 13 kJ/mol (17%) off on average for molecules in water, and order 49 of 53 clearly different pairs rightly, but its differences are about as far off as the measured ones are large. Against films' etch rates it's 27 kJ/mol (30%) off for Si, Ge and their compounds, and 44 (54%) too low for metals' oxides. It orders only 24 of 35 clear pairs of films rightly, and wrongly makes nitride faster than silica in dilute HF, and Ge slower than Si in H₂O₂."], "members": [{"member": "SiH(SiH₃)₂–H", "ωB97M-V": 79.0, "PBE0-D3(BJ)": 76.6, "r²SCAN-D4": 68.4, "LC-ωPBE-D3(BJ)": 83.3, "CCSD(T)": 91.6, "ωB97M-V in C-PCM": 78.0}, {"member": "SiH(GeH₃)₂–H", "ωB97M-V": 83.0, "PBE0-D3(BJ)": 80.0, "r²SCAN-D4": 71.2, "LC-ωPBE-D3(BJ)": 86.9, "ωB97M-V in C-PCM": 78.0}, {"member": "GeH(SiH₃)₂–H", "ωB97M-V": 130.5, "PBE0-D3(BJ)": 130.3, "r²SCAN-D4": 119.2, "LC-ωPBE-D3(BJ)": 137.6, "ωB97M-V in C-PCM": 129.2}, {"member": "GeH(GeH₃)₂–H", "ωB97M-V": 129.3, "PBE0-D3(BJ)": 123.7, "r²SCAN-D4": 114.4, "LC-ωPBE-D3(BJ)": 133.6, "ωB97M-V in C-PCM": 125.3}], "agreement": {"margin": 4.0, "all methods": {"on_each_member's_sign": {"agree": 4, "disagree": 0}, "on_each_pair's_order": {"agree": 4, "disagree": 0, "too_close_to_tell": 2}}, "PBE0-D3(BJ) against ωB97M-V": {"on_each_member's_sign": {"agree": 4, "disagree": 0}, "on_each_pair's_order": {"agree": 4, "disagree": 0, "too_close_to_tell": 2}, "mean_difference": -2.8, "mean_absolute_difference_as_percent_of_the_mean_size": 2.7, "mean_absolute_difference_in_changes_between_members_as_percent_of_their_mean_size": 8.4}, "r²SCAN-D4 against ωB97M-V": {"on_each_member's_sign": {"agree": 4, "disagree": 0}, "on_each_pair's_order": {"agree": 4, "disagree": 0, "too_close_to_tell": 2}, "mean_difference": -12.1, "mean_absolute_difference_as_percent_of_the_mean_size": 11.5, "mean_absolute_difference_in_changes_between_members_as_percent_of_their_mean_size": 6.7}, "LC-ωPBE-D3(BJ) against ωB97M-V": {"on_each_member's_sign": {"agree": 4, "disagree": 0}, "on_each_pair's_order": {"agree": 4, "disagree": 0, "too_close_to_tell": 2}, "mean_difference": 4.9, "mean_absolute_difference_as_percent_of_the_mean_size": 4.6, "mean_absolute_difference_in_changes_between_members_as_percent_of_their_mean_size": 4.8}, "ωB97M-V in C-PCM against ωB97M-V": {"on_each_member's_sign": {"agree": 4, "disagree": 0}, "on_each_pair's_order": {"agree": 4, "disagree": 0, "too_close_to_tell": 2}, "mean_difference": -2.83, "mean_absolute_difference_as_percent_of_the_mean_size": 2.7, "mean_absolute_difference_in_changes_between_members_as_percent_of_their_mean_size": 7.3}}}]}